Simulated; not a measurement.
{"formula": "AcSBr", "space_group": "P2_1/c", "property": "orbital make-up of the electronic states", "method": {"name": "r²SCAN+rVV10, with Löwdin's projections of the states", "program": "our DFT code", "known_error": "In our tests on 61 crystals, our DFT code and VASP agreed within 0.05 eV on a centre and 1 point on a share nine times in ten, but another choice of orbitals often changes a share by 10 to 60% of itself, and typically moves a centre by 0.1 eV, or by 0.3 for an early metal's d and 0.7 for a metal's p."}, "notes": ["Our DFT code projects the states on free atoms' orbitals, made orthogonal by Löwdin's method, and our own script averages over energy, so counts and shares are approximate.", "A shell's centre is the mean energy of the middle 80% of its filled states, over all its element's atoms, and its marks are the means around their 10% and 90% points. Its count includes its share of the bonds, so a formally empty shell has one too.", "Energies are from the valence-band top, and states are counted down to −12 eV, or −17 for Ac 6d, S 3p and Br 4p. A shell may have gaps between its marks, so its centre is a mean and needn't be a level. Weight in a distant band can pull a mark far out, and the centre too.", "The shares of the highest filled and the lowest empty state are means over any states that are degenerate with them. Those within 0.3 eV can differ, since a flatter band nearby can outweigh that state.", "The rest of the states lies in shells that aren't named, such as most elements' outer s, or in no orbital, as between the atoms. Most metals' empty p shells aren't projected on, so their neighbours' counts and shares take in part of that weight.", "The d shell of Ac is wide enough to take in part of the neighbours' states, so its weight in the filled states can be too high.", "The f shell of Ac is empty in the free atom, so its count is mixed in from other states, and its weight in the filled states depends much on the projection.", "r²SCAN puts the empty f levels of Ac too low, so their share of the lowest empty states can be too high.", "These states are calculated without spin–orbit coupling, which would split Br 4p.", "The remaining notes are on the crystal's structure and ground state.", "The gap in r²SCAN+rVV10 is typically 20 to 30% too narrow, by our tests."], "structure": {"cell": {"a": 7.373, "b": 7.382, "c": 7.174, "beta": 98.21}, "sites": [["Ac", "4e", 0.1888, 0.0299, 0.2853], ["S", "4e", 0.0438, 0.7427, 0.5062], ["Br", "4e", 0.4048, 0.0999, 0.724]], "relaxed_in": "r²SCAN+rVV10", "starting_structure": "a guess, made by putting other elements into another crystal's structure, and relaxing or resizing it with learned potentials"}, "values": {"filled_shells": {"Ac 6d": {"electrons_per_atom": 1.7, "centre_eV": null, "lower_mark_eV": null, "upper_mark_eV": -0.9}, "Ac 5f": {"electrons_per_atom": 0.4, "centre_eV": -1.86, "lower_mark_eV": -7.8, "upper_mark_eV": -0.4}, "S 3p": {"electrons_per_atom": 4.6, "centre_eV": -1.25, "lower_mark_eV": -2.8, "upper_mark_eV": -0.4}, "Br 4p": {"electrons_per_atom": 5.3, "centre_eV": -2.35, "lower_mark_eV": -3.2, "upper_mark_eV": -1.2}}, "shares_within_0.3_eV_of_the_valence_band_top_percent": {"S 3p": 81, "Ac 5f": 6, "Ac 6d": 6, "Br 4p": 5, "the rest": 3}, "shares_within_0.3_eV_of_the_conduction_band_bottom_percent": {"Ac 6d": 79, "Ac 5f": 7, "S 3p": 3, "Br 4p": 2, "the rest": 9}, "shares_of_the_highest_filled_state_percent": {"S 3p": 82, "Ac 5f": 6, "Ac 6d": 5, "Br 4p": 5, "the rest": 2}, "shares_of_the_lowest_empty_state_percent": {"Ac 6d": 75, "Ac 5f": 9, "Br 4p": 1, "S 3p": 1, "the rest": 15}}, "ground_state": {"method": "r²SCAN+rVV10", "program": "our DFT code", "energy_above_hull_meV_per_atom": 4, "magnetic_order": "none"}, "notes_on_the_results": {"notes": ["Part of Ac 6d lies far down, among the s bands, which pull its lower mark down to −12.5 eV, and can pull its centre too, which comes out at −3.43 eV, so neither is given as a value."]}, "run_times": {"this_property": ["Our DFT code, r²SCAN+rVV10 single point with density of states (12 atoms, 4×4×4 k-mesh, 8×8×8 k-mesh for the density of states): 61 s on 16 vCPUs (Intel Xeon)."]}}